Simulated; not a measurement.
{"material": "Pn-3m Cu₂O(111) on Pmc2₁ ScAlN₂(100) [wurtzite (11-20)]", "family": "junctions of semiconductors and insulators", "design": {"substrate": "ScAlN2", "film": "Cu2O", "fit": 1}, "method": "One abrupt interface between two stoichiometric slabs in vacuum, at 0 K, with the film strained to the substrate. Indices are on the axes of each space group's standard setting. Each crystal was relaxed beforehand in r²SCAN+rVV10 in VASP. The learned potential PET-MAD ranked its faces and endings, and with D3 chose the arrangement, and but for magnetic metals and some other magnets set the film's thinning and inner displacements and each slab's far face, which DFT holds as they are. r²SCAN+rVV10 in our DFT code (PAW, 480 eV, dipole correction) relaxed up to 6 Å on each side of the interface, and the same atoms of each slab alone, for up to three pairs of endings. The values are those of the pair with the highest work of separation less the cost of its two cuts, which is the potential's less what the bare slabs gain in DFT. Band edges are those of the unstrained bulk crystals in HSE06, plus any spin–orbit shift from r²SCAN in VASP, lined up by the atoms' potentials in each slab's middle, and followed to the interface along any field there.", "check_against_measurements": {"summary": "The valence offsets were compared with published measurements on 103 pairs, whatever face was measured, and the conduction offsets on 40, many of them derived from measured gaps. They were 0.91 and 0.93 eV off (root mean square). Half of the valence offsets were within 0.38 eV, but 19 missed by over 1 eV, and the worst by 3.9 eV. Sorted afterwards, those with a face that is said to be made neutral by a partly filled plane, or with a warning of a field, did no better than predicting no change, and those with a gap of over 6 eV were about 1.2 eV off. The work and the dipole are unchecked. About a fifth of the library was added after this comparison: most of its magnets, ordered alloys and semimetals, every crystal of over 24 atoms, and those with Pr, Nd or a noble gas.", "properties": {"valence offset": {"bar": "missed, with a mean error in a change of 0.92 eV, against a bar of 0.35 and 1.76 for predicting no change", "least_change_taken_as_resolved": "0.95 eV"}, "conduction offset": {"bar": "missed, with a mean error in a change of 0.70 eV, against a bar of 0.35 and 1.42 for predicting no change", "least_change_taken_as_resolved": "0.95 eV"}}}, "warnings": ["Under this face, ScAlN₂'s ordered cell has planes with unlike shares of Sc and Al, where a random alloy's are alike. So its bare levels and the values belong to this ordering and ending, and needn't be the alloy's.", "ScAlN₂ is a small ordered cell, which stands for a crystal whose mixed atoms are usually disordered. Its gap and band edges may differ from a random one's by a few tenths of an eV.", "Nothing tests how far the two crystals would react in time, or whether this interface could be grown. Other faces, endings or oxygen contents can give very different values."], "caution": "Some of these results are doubtful; see the notes after them.", "substrate": {"formula": "ScAlN2", "space_group": "Pmc2_1", "lattice_lengths_A": [3.322, 5.916, 4.934], "face": "(100)", "cells_in_the_ending": 1, "outer_planes_before_relaxing": "Al₂N₂, Sc₂N₂ at 1.7 Å", "on_the_relaxed_bare_face": "each element's outermost atom lies at a depth of 0.0 Å for N, 0.3 Å for Al and 1.6 Å for Sc", "hse06_gap_eV": 4.21, "r2scan_rvv10_gap_without_spin_orbit_coupling_eV": 3.37, "spin_orbit_coupling_included": false, "bare_ionisation_energy_eV": 6.84, "bare_electron_affinity_eV": 2.63}, "film": {"formula": "Cu2O", "space_group": "Pn-3m", "lattice_lengths_A": [4.24, 4.24, 4.24], "face": "(111)", "cells_in_the_ending": 1, "outer_planes_before_relaxing": "O, Cu₄ at 0.6 Å, O at 1.2 Å, O at 2.4 Å", "on_the_relaxed_bare_face": "each element's outermost atom lies at a depth of 0.0 Å for O and 0.7 Å for Cu", "note": "The lattice lengths are the unstrained crystal's, and the bare levels the strained film's.", "hse06_gap_eV": 1.95, "r2scan_rvv10_gap_without_spin_orbit_coupling_eV": 0.79, "spin_orbit_coupling_included": true, "bare_ionisation_energy_eV": 5.81, "bare_electron_affinity_eV": 3.86}, "fit": "2 cells of Cu₂O(111) on 2 of ScAlN₂(100), with [10-1] along [010], in 58.4 Å² and 204 atoms; the film is strained by −1.3% and −5.0% in the plane and +5.3% along its normal", "values": {"valence_offset_eV": 1.02, "conduction_offset_eV": -1.24, "work_of_separation_J_per_m2": 2.01, "shortest_distance_across_A": 1.78, "interface_dipole_eV": -0.0, "alignment": "straddling (type I), with the lower conduction edge in Cu₂O and the higher valence edge in Cu₂O"}, "standard_errors": {}, "definitions": {"valence_offset_eV": "The film's valence edge less the substrate's.", "conduction_offset_eV": "The film's conduction edge less the substrate's.", "work_of_separation_J_per_m2": "The energy to part the interface into two relaxed slabs, with the film still strained.", "shortest_distance_across_A": "The shortest distance between an atom of the substrate and one of the film.", "interface_dipole_eV": "How far joining raises the film's levels against the substrate's, from where a common vacuum level puts them."}, "search": ["the learned potential PET-MAD, with D3's dispersion, relaxed 32 placings of 2 pairs of endings, and has a work of separation of 2.13 J/m² for this one", "ScAlN₂ ends, before relaxing and in one cell of its face, in Al₂N₂, Sc₂N₂ at 1.7 Å", "Cu₂O ends, before relaxing and in one cell of its face, in O, Cu₄ at 0.6 Å, O at 1.2 Å, O at 2.4 Å", "ScAlN₂'s indices are on its ordered cell's axes, and its (100) is the (11-20) face of its parent wurtzite"], "other_endings": ["in the same DFT with ScAlN₂ ending in Sc₂N₂, Al₂N₂ at 1.7 Å, which ranks 0.09 J/m² behind: valence offset +0.22 eV, conduction offset −2.04 eV, dipole +2.11 eV and work of separation 1.91 J/m², with a bare ionisation energy of 3.92 eV for ScAlN₂ and Cu–N nearest across (its joined cell's furthest atom, of Cu, moved 1.17 Å)"], "bonding": "shortest distance across 1.78 Å (O–Al, the film's atom first); contacts within 1.17 times their covalent radii and 0.7 Å of both atoms' shortest: O–Al 3.4 per nm² at 1.78–1.80 Å, Cu–N 6.9 per nm² at 1.89–2.29 Å, Cu–Al 3.4 per nm² at 2.52–2.57 Å", "structure": {"cell_A": [[0.0, 5.916, 0.0], [-9.868, 0.0, 0.0], [0.0, 0.0, 56.0]], "symbols": "Sc Sc N N Al Al N N Sc Sc N N Al Al N N Sc Sc N N Al Al N N Sc Sc N N Al Al N N Sc Sc N N Al Al N N Sc Sc N N Al Al N N Sc Sc N N Al Al N N Sc Sc N N Al Al N N Sc Sc N N Al Al N N Sc Sc N N Al Al N N Sc Sc N N Al Al N N Sc Sc N N Al Al N N O Cu Cu Cu Cu O O Cu Cu Cu Cu O O Cu Cu Cu Cu O O Cu Cu Cu Cu O O Cu Cu Cu Cu O O Cu Cu Cu Cu O O Cu Cu Cu Cu O O Cu Cu Cu Cu O O Cu Cu Cu Cu O O Cu Cu Cu Cu O O Cu Cu Cu Cu O O Cu Cu Cu Cu O O Cu Cu Cu Cu O O Cu Cu Cu Cu O O Cu Cu Cu Cu O O Cu Cu Cu Cu O O Cu Cu Cu Cu O O Cu Cu Cu Cu O", "substrate_atoms": 96, "positions_from_the_learned_potential_A": [[-0.03, 4.91, 7.31], [-2.5, 1.01, 7.31], [-2.86, 4.94, 7.44], [-0.39, 0.98, 7.44], [-2.41, 3.93, 8.99], [-4.88, 1.99, 8.99], [-0.51, 3.79, 8.95], [-2.98, 2.12, 8.95], [-0.01, 4.88, 10.65], [-2.48, 1.04, 10.65], [-2.78, 4.83, 10.67], [-0.31, 1.09, 10.67], [-2.38, 3.9, 12.31], [-4.84, 2.01, 12.31], [-0.5, 3.78, 12.31], [-2.96, 2.13, 12.31], [-0.0, 4.88, 13.97], [-2.47, 1.04, 13.97], [-2.77, 4.83, 13.97], [-0.31, 1.09, 13.97], [-2.38, 3.9, 15.63], [-4.84, 2.01, 15.63], [-0.5, 3.78, 15.63], [-2.96, 2.13, 15.63], [-0.0, 4.88, 17.29], [-2.47, 1.04, 17.29], [-2.77, 4.83, 17.29], [-0.31, 1.09, 17.29], [-2.38, 3.9, 18.96], [-4.84, 2.01, 18.96], [-0.5, 3.78, 18.96], [-2.96, 2.13, 18.96], [-0.0, 4.88, 20.62], [-2.47, 1.04, 20.62], [-2.77, 4.83, 20.62], [-0.31, 1.09, 20.62], [-2.38, 3.88, 22.23], [-4.85, 2.01, 22.24], [-0.49, 3.81, 22.33], [-2.96, 2.11, 22.28], [-9.86, 4.88, 24.02], [-2.47, 0.94, 23.9], [-2.87, 4.78, 23.86], [-0.31, 1.06, 23.91], [-2.47, 3.64, 25.24], [-4.84, 1.81, 25.45], [-0.68, 3.81, 25.66], [-3.0, 1.95, 25.56], [-4.97, 4.91, 7.31], [-7.43, 1.01, 7.31], [-7.79, 4.94, 7.44], [-5.33, 0.98, 7.44], [-7.35, 3.93, 8.99], [-9.82, 1.99, 8.99], [-5.45, 3.79, 8.95], [-7.92, 2.12, 8.95], [-4.94, 4.88, 10.65], [-7.41, 1.04, 10.65], [-7.71, 4.83, 10.67], [-5.25, 1.09, 10.67], [-7.31, 3.9, 12.31], [-9.78, 2.01, 12.31], [-5.43, 3.78, 12.31], [-7.9, 2.13, 12.31], [-4.94, 4.88, 13.97], [-7.4, 1.04, 13.97], [-7.71, 4.83, 13.97], [-5.24, 1.09, 13.97], [-7.31, 3.9, 15.63], [-9.78, 2.01, 15.63], [-5.43, 3.78, 15.63], [-7.9, 2.13, 15.63], [-4.94, 4.88, 17.29], [-7.4, 1.04, 17.29], [-7.71, 4.83, 17.29], [-5.24, 1.09, 17.29], [-7.31, 3.9, 18.96], [-9.78, 2.01, 18.96], [-5.43, 3.78, 18.96], [-7.9, 2.13, 18.96], [-4.94, 4.88, 20.62], [-7.4, 1.04, 20.62], [-7.71, 4.83, 20.62], [-5.24, 1.09, 20.62], [-7.31, 3.88, 22.24], [-9.78, 2.01, 22.27], [-5.44, 3.79, 22.3], [-7.91, 2.11, 22.31], [-4.98, 4.87, 23.99], [-7.42, 0.99, 23.97], [-7.7, 4.79, 23.94], [-5.3, 1.03, 23.79], [-7.21, 3.71, 25.35], [-9.85, 2.05, 25.5], [-5.4, 3.61, 25.65], [-7.99, 2.12, 25.63], [-6.52, 1.27, 48.69], [-4.55, 3.87, 47.8], [-7.33, 2.68, 47.9], [-7.31, 5.76, 47.92], [-4.91, 1.35, 47.9], [-8.11, 4.23, 47.27], [-5.12, 4.51, 46.11], [-8.28, 4.38, 45.43], [-5.89, 0.08, 45.41], [-5.87, 3.04, 45.34], [-8.41, 1.56, 45.32], [-6.7, 1.55, 44.67], [-8.41, 4.51, 43.59], [-6.73, 1.55, 42.86], [-4.26, 3.03, 42.86], [-4.26, 0.08, 42.86], [-6.73, 4.51, 42.86], [-5.06, 4.51, 42.12], [-6.76, 1.55, 41.01], [-5.09, 4.51, 40.28], [-7.55, 3.03, 40.28], [-7.55, 0.08, 40.28], [-5.09, 1.56, 40.28], [-8.35, 4.51, 39.54], [-5.12, 4.51, 38.43], [-8.38, 4.51, 37.7], [-5.91, 0.08, 37.7], [-5.91, 3.03, 37.7], [-8.38, 1.56, 37.7], [-6.7, 1.56, 36.96], [-8.41, 4.51, 35.86], [-6.73, 1.55, 35.12], [-4.26, 3.03, 35.12], [-4.26, 0.08, 35.12], [-6.73, 4.51, 35.12], [-5.06, 4.51, 34.39], [-6.76, 1.55, 33.28], [-5.09, 4.51, 32.54], [-7.55, 3.03, 32.54], [-7.55, 0.08, 32.54], [-5.09, 1.56, 32.54], [-8.35, 4.52, 31.8], [-5.13, 4.56, 30.71], [-8.26, 4.5, 29.96], [-5.94, 0.14, 30.0], [-5.97, 3.05, 30.04], [-8.4, 1.55, 30.03], [-6.75, 1.61, 29.22], [-8.14, 4.41, 28.11], [-7.22, 1.71, 27.34], [-4.62, 3.66, 27.43], [-4.29, 0.22, 28.05], [-6.6, 5.19, 27.37], [-5.48, 0.57, 26.55], [-1.59, 4.23, 48.69], [-9.49, 0.92, 47.8], [-2.4, 5.64, 47.9], [-2.37, 2.8, 47.92], [-9.84, 4.31, 47.9], [-3.18, 1.27, 47.27], [-0.18, 1.56, 46.11], [-3.35, 1.43, 45.43], [-0.96, 3.04, 45.41], [-0.94, 0.08, 45.34], [-3.47, 4.52, 45.32], [-1.76, 4.51, 44.67], [-3.47, 1.55, 43.59], [-1.8, 4.51, 42.86], [-9.2, 0.08, 42.86], [-9.2, 3.03, 42.86], [-1.8, 1.56, 42.86], [-0.12, 1.56, 42.12], [-1.83, 4.51, 41.01], [-0.16, 1.55, 40.28], [-2.62, 0.08, 40.28], [-2.62, 3.03, 40.28], [-0.15, 4.51, 40.28], [-3.41, 1.56, 39.54], [-0.18, 1.55, 38.43], [-3.44, 1.55, 37.7], [-0.98, 3.03, 37.7], [-0.98, 0.08, 37.7], [-3.44, 4.51, 37.7], [-1.77, 4.51, 36.96], [-3.47, 1.55, 35.86], [-1.8, 4.51, 35.12], [-9.2, 0.08, 35.12], [-9.2, 3.03, 35.12], [-1.8, 1.56, 35.12], [-0.12, 1.56, 34.39], [-1.83, 4.51, 33.28], [-0.16, 1.55, 32.54], [-2.62, 0.08, 32.54], [-2.62, 3.03, 32.54], [-0.15, 4.51, 32.54], [-3.41, 1.55, 31.85], [-0.25, 1.61, 30.71], [-3.52, 1.79, 30.04], [-1.07, 3.1, 29.97], [-1.04, 0.13, 29.95], [-3.51, 4.64, 29.83], [-1.81, 4.6, 29.14], [-3.8, 2.18, 28.32], [-1.28, 4.32, 27.37], [-9.2, 5.89, 27.75], [-9.27, 2.82, 28.01], [-2.17, 1.72, 27.56], [-0.4, 1.32, 27.09]], "relaxed_positions_A": [[-0.03, 4.91, 7.31], [-2.5, 1.01, 7.31], [-2.86, 4.94, 7.44], [-0.39, 0.98, 7.44], [-2.41, 3.93, 8.99], [-4.88, 1.99, 8.99], [-0.51, 3.79, 8.95], [-2.98, 2.12, 8.95], [-0.01, 4.88, 10.65], [-2.48, 1.04, 10.65], [-2.78, 4.83, 10.67], [-0.31, 1.09, 10.67], [-2.38, 3.9, 12.31], [-4.84, 2.01, 12.31], [-0.5, 3.78, 12.31], [-2.96, 2.13, 12.31], [-0.0, 4.88, 13.97], [-2.47, 1.04, 13.97], [-2.77, 4.83, 13.97], [-0.31, 1.09, 13.97], [-2.38, 3.9, 15.63], [-4.84, 2.01, 15.63], [-0.5, 3.78, 15.63], [-2.96, 2.13, 15.63], [-0.0, 4.88, 17.29], [-2.47, 1.04, 17.29], [-2.77, 4.83, 17.29], [-0.31, 1.09, 17.29], [-2.38, 3.9, 18.96], [-4.84, 2.01, 18.96], [-0.5, 3.78, 18.96], [-2.96, 2.13, 18.96], [-0.0, 4.88, 20.62], [-2.47, 1.04, 20.62], [-2.77, 4.83, 20.62], [-0.31, 1.09, 20.62], [-2.38, 3.88, 22.23], [-4.84, 2.02, 22.24], [-0.48, 3.81, 22.33], [-2.95, 2.12, 22.26], [-9.86, 4.87, 24.04], [-2.47, 0.93, 23.89], [-2.87, 4.77, 23.86], [-0.3, 1.06, 23.91], [-2.48, 3.63, 25.25], [-4.82, 1.77, 25.43], [-0.69, 3.8, 25.66], [-2.98, 1.93, 25.52], [-4.97, 4.91, 7.31], [-7.43, 1.01, 7.31], [-7.79, 4.94, 7.44], [-5.33, 0.98, 7.44], [-7.35, 3.93, 8.99], [-9.82, 1.99, 8.99], [-5.45, 3.79, 8.95], [-7.92, 2.12, 8.95], [-4.94, 4.88, 10.65], [-7.41, 1.04, 10.65], [-7.71, 4.83, 10.67], [-5.25, 1.09, 10.67], [-7.31, 3.9, 12.31], [-9.78, 2.01, 12.31], [-5.43, 3.78, 12.31], [-7.9, 2.13, 12.31], [-4.94, 4.88, 13.97], [-7.4, 1.04, 13.97], [-7.71, 4.83, 13.97], [-5.24, 1.09, 13.97], [-7.31, 3.9, 15.63], [-9.78, 2.01, 15.63], [-5.43, 3.78, 15.63], [-7.9, 2.13, 15.63], [-4.94, 4.88, 17.29], [-7.4, 1.04, 17.29], [-7.71, 4.83, 17.29], [-5.24, 1.09, 17.29], [-7.31, 3.9, 18.96], [-9.78, 2.01, 18.96], [-5.43, 3.78, 18.96], [-7.9, 2.13, 18.96], [-4.94, 4.88, 20.62], [-7.4, 1.04, 20.62], [-7.71, 4.83, 20.62], [-5.24, 1.09, 20.62], [-7.3, 3.88, 22.26], [-9.78, 2.02, 22.27], [-5.43, 3.8, 22.3], [-7.9, 2.11, 22.3], [-4.99, 4.87, 24.04], [-7.42, 1.0, 23.99], [-7.7, 4.78, 23.96], [-5.3, 1.03, 23.76], [-7.2, 3.72, 25.4], [-9.85, 2.04, 25.52], [-5.39, 3.55, 25.64], [-8.0, 2.13, 25.63], [-6.52, 1.28, 48.72], [-4.55, 3.89, 47.83], [-7.33, 2.69, 47.92], [-7.3, 5.77, 47.94], [-4.91, 1.37, 47.92], [-8.11, 4.24, 47.29], [-5.12, 4.53, 46.14], [-8.28, 4.4, 45.45], [-5.89, 0.1, 45.44], [-5.87, 3.05, 45.36], [-8.4, 1.57, 45.34], [-6.69, 1.56, 44.7], [-8.4, 4.53, 43.61], [-6.73, 1.57, 42.88], [-4.26, 3.05, 42.88], [-4.26, 0.09, 42.88], [-6.73, 4.53, 42.88], [-5.06, 4.53, 42.14], [-6.76, 1.57, 41.04], [-5.09, 4.53, 40.3], [-7.55, 3.05, 40.3], [-7.55, 0.09, 40.3], [-5.09, 1.57, 40.3], [-8.35, 4.53, 39.57], [-5.11, 4.53, 38.46], [-8.38, 4.53, 37.72], [-5.91, 0.09, 37.72], [-5.91, 3.05, 37.72], [-8.38, 1.57, 37.72], [-6.7, 1.57, 36.99], [-8.4, 4.53, 35.88], [-6.73, 1.57, 35.14], [-4.26, 3.05, 35.14], [-4.26, 0.09, 35.14], [-6.73, 4.53, 35.14], [-5.06, 4.53, 34.41], [-6.76, 1.57, 33.3], [-5.09, 4.53, 32.57], [-7.55, 3.05, 32.56], [-7.55, 0.09, 32.57], [-5.09, 1.57, 32.57], [-8.35, 4.53, 31.82], [-5.14, 4.56, 30.73], [-8.27, 4.5, 29.96], [-5.91, 0.14, 29.98], [-5.96, 3.07, 30.01], [-8.39, 1.57, 30.03], [-6.74, 1.6, 29.21], [-8.13, 4.4, 28.12], [-7.26, 1.72, 27.36], [-4.57, 3.67, 27.4], [-4.27, 0.2, 28.01], [-6.6, 5.22, 27.4], [-5.42, 0.44, 26.46], [-1.59, 4.24, 48.72], [-9.49, 0.93, 47.83], [-2.4, 5.65, 47.92], [-2.37, 2.81, 47.94], [-9.84, 4.32, 47.92], [-3.18, 1.28, 47.29], [-0.18, 1.57, 46.14], [-3.35, 1.44, 45.45], [-0.96, 3.06, 45.44], [-0.94, 0.1, 45.36], [-3.47, 4.53, 45.34], [-1.76, 4.52, 44.7], [-3.47, 1.57, 43.61], [-1.8, 4.53, 42.88], [-9.2, 0.09, 42.88], [-9.2, 3.05, 42.88], [-1.8, 1.57, 42.88], [-0.12, 1.57, 42.14], [-1.83, 4.53, 41.04], [-0.15, 1.57, 40.3], [-2.62, 0.09, 40.3], [-2.62, 3.05, 40.3], [-0.15, 4.53, 40.3], [-3.41, 1.57, 39.57], [-0.18, 1.57, 38.46], [-3.44, 1.57, 37.72], [-0.97, 3.05, 37.72], [-0.97, 0.09, 37.72], [-3.44, 4.53, 37.72], [-1.77, 4.53, 36.99], [-3.47, 1.57, 35.88], [-1.8, 4.53, 35.14], [-9.2, 0.09, 35.14], [-9.2, 3.05, 35.14], [-1.8, 1.57, 35.14], [-0.12, 1.57, 34.41], [-1.83, 4.53, 33.3], [-0.15, 1.57, 32.57], [-2.62, 0.09, 32.56], [-2.62, 3.05, 32.57], [-0.15, 4.53, 32.57], [-3.41, 1.56, 31.86], [-0.24, 1.63, 30.74], [-3.54, 1.76, 30.05], [-1.08, 3.11, 29.98], [-1.03, 0.15, 29.97], [-3.52, 4.63, 29.84], [-1.82, 4.62, 29.16], [-3.81, 2.16, 28.32], [-1.3, 4.32, 27.37], [-9.17, 5.88, 27.77], [-9.32, 2.82, 28.07], [-2.15, 1.72, 27.64], [-0.4, 1.3, 27.1]], "largest_force_eV_per_A": 0.066}, "notes_on_the_results": {"warnings": ["The joined cell has rearranged, moving an atom of O in Cu₂O by 1.9 Å, and another search could end elsewhere.", "The crystals have begun to react or mix, and the values include that. These atoms have lost at least half of their shortest bonds to their own crystal, and are bonded to the other: 1 Cu of Cu₂O (from O to N)."]}, "run_times": ["structure search with the learned potential PET-MAD and D3 (204 atoms): 377 s on 16 vCPUs (Intel Xeon).", "r²SCAN+rVV10 potentials and edges of a bulk crystal in our DFT code, 2 runs (6 to 8 atoms): 4 to 6 s each on 16 vCPUs (AMD EPYC).", "HSE06 band edges of a bulk crystal in our DFT code, 2 runs (6 to 8 atoms): 5 to 9 s each on 16 vCPUs (AMD EPYC).", "r²SCAN+rVV10 relaxation of a slab in our DFT code, 5 runs (96 to 204 atoms): 76 to 2,173 s each on 16 vCPUs (AMD EPYC).", "r²SCAN+rVV10 single point of a slab in our DFT code, 5 runs (96 to 204 atoms): 34 to 947 s each on 16 vCPUs (AMD EPYC, Intel Xeon)."]}